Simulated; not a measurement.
{"formula": "Y5Rh5Ga", "space_group": "Cmcm", "property": "orbital make-up of the electronic states", "method": {"name": "r²SCAN, with Löwdin's projections of the states", "program": "our DFT code", "known_error": "In our tests on 61 crystals, our DFT code and VASP agreed within 0.05 eV on a centre and 1 point on a share nine times in ten, but another choice of orbitals often changes a share by 10 to 60% of itself, and typically moves a centre by 0.1 eV, or by 0.3 for an early metal's d and 0.7 for a metal's p."}, "notes": ["Our DFT code projects the states on free atoms' orbitals, made orthogonal by Löwdin's method, and our own script averages over energy, so counts and shares are approximate.", "A shell's centre is the mean energy of the middle 80% of its filled states, over all its element's atoms, and its marks are the means around their 10% and 90% points. Its count includes its share of the bonds, so a formally empty shell has one too.", "Energies are from the Fermi level, and states are counted down to −12 eV, or −17 for Y 4d, Ga 4s and Ga 4p. A shell may have gaps between its marks, so its centre is a mean and needn't be a level. Weight in a distant band can pull a mark far out, and the centre too.", "Densities of states are of both spins, and are converged to about 5%, except beside narrow peaks and in dips. Those at the Fermi level are averaged over about 0.1 eV, so beside a steep edge they take in its tail.", "The rest of the states lies in shells that aren't named, such as most elements' outer s, or in no orbital, as between the atoms. Most metals' empty p shells aren't projected on, so their neighbours' counts and shares take in part of that weight.", "The d shell of Y is wide enough to take in part of the neighbours' states, so its weight in the filled states and at the Fermi level can be too high."], "structure": {"cell": {"a": 4.005, "b": 10.506, "c": 21.718}, "sites": [["Y", "4c", 0, 0.3088, 0.25], ["Y", "8f", 0, 0.0226, 0.1579], ["Y", "8f", 0, 0.3, 0.067], ["Rh", "4c", 0, 0.5844, 0.25], ["Rh", "8f", 0, 0.2549, 0.6541], ["Rh", "8f", 0, 0.4135, 0.5542], ["Ga", "4a", 0, 0, 0]], "relaxed_in": "r²SCAN", "starting_structure": "a guess, made by putting other elements into another crystal's structure, and relaxing or resizing it with learned potentials"}, "values": {"filled_shells": {"Y 4d": {"electrons_per_atom": 1.9, "centre_eV": -2.3, "lower_mark_eV": -3.9, "upper_mark_eV": -0.5}, "Rh 4d": {"electrons_per_atom": 8.5, "centre_eV": -2.46, "lower_mark_eV": -3.6, "upper_mark_eV": -1.2}, "Ga 4s": {"electrons_per_atom": 1.2, "centre_eV": -7.11, "lower_mark_eV": -7.9, "upper_mark_eV": -2.6}, "Ga 4p": {"electrons_per_atom": 2.1, "centre_eV": -3.21, "lower_mark_eV": -4.6, "upper_mark_eV": -0.9}}, "states_at_the_fermi_level_per_eV_per_atom": 0.5, "mean_states_per_eV_per_atom_in_ranges_from_the_fermi_level": {"−1.5 to 0 eV": 0.77, "−0.3 to 0 eV": 0.48, "0 to 0.3 eV": 0.55, "0 to 1.5 eV": 0.76}, "shares_at_the_fermi_level_percent": {"Y 4d": 47, "Rh 4d": 28, "Ga 4p": 6, "Ga 4s": 1, "the rest": 18}, "states_at_the_fermi_level_per_eV_per_atom_of_its_element": {"Y 4d": 0.52, "Rh 4d": 0.31, "Ga 4s": 0.048, "Ga 4p": 0.35}}, "ground_state": {"method": "r²SCAN", "program": "our DFT code", "energy_above_hull_meV_per_atom": 37, "magnetic_order": "none"}, "notes_on_the_results": {"notes": ["Within 1.5 eV of the Fermi level the density of states, per eV and atom and averaged over about 0.1 eV, is highest (1.69) at the lower end of that range. Within 1.5 eV of the Fermi level it is lowest (0.36) at −0.50 eV."]}, "run_times": {"this_property": ["Our DFT code, r²SCAN single point with density of states (22 atoms, 300 k-points, 972-point k-mesh for the density of states): 2.5 min on 16 vCPUs (Intel Xeon)."]}}